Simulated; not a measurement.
{"formula": "GdY15O24", "space_group": "C2", "property": "orbital make-up of the electronic states", "method": {"name": "r²SCAN, with Löwdin's projections of the states", "program": "our DFT code", "known_error": "In our tests on 61 crystals, our DFT code and VASP agreed within 0.05 eV on a centre and 1 point on a share nine times in ten, but another choice of orbitals often changes a share by 10 to 60% of itself, and typically moves a centre by 0.1 eV, or by 0.3 for an early metal's d and 0.7 for a metal's p."}, "notes": ["Our DFT code projects the states on free atoms' orbitals, made orthogonal by Löwdin's method, and our own script averages over energy, so counts and shares are approximate.", "A shell's centre is the mean energy of the middle 80% of its filled states, over all its element's atoms, and its marks are the means around their 10% and 90% points. Its count includes its share of the bonds, so a formally empty shell has one too.", "What a shell has below the lowest energy that is counted, as in the 2s bands of N, O and F, is left out, so its count can be short.", "r²SCAN puts Gd's filled 4f states about 3 eV too high, and its empty ones too low.", "Energies are from the valence-band top, and states are counted down to −12 eV. A shell may have gaps between its marks, so its centre is a mean and needn't be a level. Weight in a distant band can pull a mark far out, and the centre too.", "The shares of the highest filled and the lowest empty state are means over any states that are degenerate with them. Those within 0.3 eV can differ, since a flatter band nearby can outweigh that state.", "The d shells of Gd and Y are wide enough to take in part of the neighbours' states, so their weight in the filled states can be too high.", "These states are calculated without spin–orbit coupling, which would split Gd 4f.", "The remaining notes are on the crystal's structure and ground state.", "The gap in r²SCAN is typically 20 to 30% too narrow, by our tests.", "r²SCAN can choose the wrong magnetic order, or give one to a crystal that really has none."], "caution": "Some of these results are doubtful; see the notes after them.", "values": {"filled_shells": {"Gd 5d": {"electrons_per_atom": 1.2, "centre_eV": -1.99, "lower_mark_eV": -2.8, "upper_mark_eV": -0.9}, "Gd 4f": {"electrons_per_atom": 7.1, "centre_eV": -1.69, "lower_mark_eV": -2.2, "upper_mark_eV": -0.9}, "Y 4d": {"electrons_per_atom": 1.2, "centre_eV": -1.98, "lower_mark_eV": -2.8, "upper_mark_eV": -0.9}, "O 2p": {"electrons_per_atom": 4.9, "centre_eV": -1.43, "lower_mark_eV": -2.6, "upper_mark_eV": -0.4}}, "shares_within_0.3_eV_of_the_valence_band_top_percent": {"O 2p": 92, "Gd 4f": 3, "Y 4d": 2, "the rest": 3}, "shares_within_0.3_eV_of_the_conduction_band_bottom_percent": {"Y 4d": 24, "O 2p": 8, "Gd 4f": 7, "Gd 5d": 1, "the rest": 60}, "shares_of_the_highest_filled_state_percent": {"O 2p": 87, "Gd 4f": 8, "Y 4d": 2, "the rest": 2}, "shares_of_the_lowest_empty_state_percent": {"Y 4d": 20, "O 2p": 6, "Gd 4f": 6, "Gd 5d": 1, "the rest": 67}, "other_spins_edge_below_the_valence_band_top_eV": 0.1, "other_spins_edge_above_the_conduction_band_bottom_eV": 0.03, "top_and_bottom_have_opposite_spins": true}, "structure": {"cell": {"a": 15.011, "b": 10.625, "c": 10.62, "beta": 134.96}, "sites": [["Gd", "2a", 0, -0.0004, 0], ["Y", "2a", 0, 0.5005, 0], ["Y", "2b", 0, 0.4352, 0.5], ["Y", "2b", 0, 0.9353, 0.5], ["Y", "4c", 0.0329, 0.2183, 0.7827], ["Y", "4c", 0.0325, 0.7172, 0.283], ["Y", "4c", 0.2494, 0.2171, 0.7489], ["Y", "4c", 0.2494, 0.4675, 0.5315], ["Y", "4c", 0.2498, 0.4679, 0.0327], ["Y", "4c", 0.2496, 0.7183, 0.7494], ["O", "4c", 0.1091, 0.0878, 0.7074], ["O", "4c", 0.1093, 0.3479, 0.0111], ["O", "4c", 0.1092, 0.5879, 0.5111], ["O", "4c", 0.1108, 0.8459, 0.2106], ["O", "4c", 0.1194, 0.3164, 0.4789], ["O", "4c", 0.1202, 0.6197, 0.9797], ["O", "4c", 0.12, 0.8165, 0.7607], ["O", "4c", 0.1213, 0.1201, 0.264], ["O", "4c", 0.1521, 0.3586, 0.7819], ["O", "4c", 0.1514, 0.5764, 0.2813], ["O", "4c", 0.1515, 0.8585, 0.5218], ["O", "4c", 0.1532, 0.0789, 0.0223]], "relaxed_in": "r²SCAN", "starting_structure": "a guess, made by putting other elements into another crystal's structure, and relaxing or resizing it with learned potentials"}, "ground_state": {"method": "r²SCAN", "program": "our DFT code", "energy_above_hull_meV_per_atom": 0, "magnetic_order": "ferromagnetic", "kind_of_order_is_decided_in_this_method": false}, "notes_on_the_results": {"notes": ["The rest of the states lies in shells that aren't named, such as most elements' outer s, or in no orbital, as between the atoms. At the conduction-band bottom it is so large that the named shells are a poor description. Most metals' empty p shells aren't projected on, so their neighbours' counts and shares take in part of that weight.", "The remaining notes are on the crystal's structure and ground state.", "The magnetic order is undecided, since the lowest states are too close to rank with confidence. The spins lie 9.2 Å or more apart and hardly couple, so they would be paramagnetic at all but the lowest temperatures."]}, "run_times": {"this_property": ["Our DFT code, r²SCAN single point with density of states (40 atoms, 4×4×4 k-mesh, 8×8×8 k-mesh for the density of states, spin-polarised): 8.9 min on 16 vCPUs (AMD EPYC)."]}}